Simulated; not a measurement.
{"property": "nucleation of a metal on a surface: a small cluster, flat against heaped", "metal": "Bi", "atoms": 2, "substrate": "bare InP(110)", "series": ["Bi clusters on bare InP(110), by the number of atoms", "Clusters of 2 atoms on bare InP(110), by the metal", "Clusters of 2 Bi atoms, by the substrate"], "slab": "The slab was cut from the bulk crystal, with 5 atomic layers and a bare, relaxed back. The lowest 2 are held. Its cell has 60 atoms.", "method": "Plane-wave PAW DFT, with a dipole correction, a 2×2 k-mesh shifted off Γ and 0.03 eV of Gaussian smearing, from which the energies are extrapolated to none. r²SCAN+rVV10 (cutoff 450 eV) chose the structures. PBEsol (420 eV) and rev-vdW-DF2 (420 eV) relaxed those again wherever they give a value, with no wider search. All are on r²SCAN+rVV10's lattice. HSE06+D3(BJ) (420 eV) gives single points on r²SCAN+rVV10's structures. In the DFT code each final energy had a search for lower electronic states with collinear spins, which doesn't try every magnetic order. There is no spin–orbit, zero-point or thermal term, and no vibrations were calculated. The free atom is in each method's lowest state, which needn't be the real atom's.", "search": "The learned potentials PET-MAD-S v1.6.0 and PET-OMat-S v1.0.0 (with D3) and a third one relaxed 350 random, grown and altered starts, and any that split or came within 4.3 Å of its periodic image was dropped. r²SCAN+rVV10 at 450 eV on a 1×1 k-mesh shifted off Γ began to relax 9 of their low structures, and went on with 5, of which 3 had the full settings. A potential also chose some of the relaxations' steps, but every structure here ends on DFT's own forces (at most 0.06 eV/Å, or 0.08 in the other relaxed methods).", "definitions": "A cluster is heaped if an atom sits on top of others, or stands over 1.2 Å above one and clearly further from the slab, so an upright one counts. Any other is called flat, and can be tilted, puckered or even three-dimensional. Either may be a saddle. One under which a bond of the slab has parted counts apart, as reacted. Reactions, alloying and defects weren't searched for. But for their difference, the energies are of the lower of flat and heaped, and a positive binding is a gain.", "known_errors": "This method missed our own marks against measurements. In r²SCAN+rVV10, dimers' binding on metals had a median error of 47% (0.09 eV; always guessing the measured median gives 34%), too strong in 6 of 14, with the right sign in 10 of 11 changes over 0.1 eV. Lone atoms' binding, nearly all on metals, had a median error of 26% (0.53 eV; always guessing the measured median gives 15%), too strong in 21 of 26, with the right sign in 48 of 62 changes over 0.1 eV. Whether the flat cluster of six is the lower gave the observed wetting in 50 of 59 pairs, and wrongly said 'wets' in 9 and 'does not wet' in 0, while guessing that metals alone are wetted gets 50. No nitride, silica or passivated face was among these. A search of twice the effort from another seed, on 25 random pairs of this sort, ended over 0.1 eV lower for 8 of 129 structures and as much higher for 1 (by at most 1.2 eV, or 11% of that one's binding against free atoms). It found 6 forms that the first hadn't, and missed 3. With a denser mesh (and a metal one layer thicker) or a wider sheet, the binding per atom of 12 clusters of four against free atoms moved by at most 0.09 eV (2%). Heaped less flat moved by at most 0.11 eV (10% of its mean size), but for one case whose new search missed the lowest heap, by 2.0 eV.", "energies_eV": {"heaped less flat, for the whole cluster (positive if flat is lower)": {"r²SCAN+rVV10": 0.89, "PBEsol": 1.16, "rev-vdW-DF2": 0.99, "HSE06+D3(BJ)": 1.03}, "binding per atom, against lone adatoms": {"r²SCAN+rVV10": 0.26, "PBEsol": 0.34, "rev-vdW-DF2": 0.25, "HSE06+D3(BJ)": 0.31}, "binding of the last atom, against a lone adatom": {"r²SCAN+rVV10": 0.52, "PBEsol": 0.68, "rev-vdW-DF2": 0.5, "HSE06+D3(BJ)": 0.62}, "binding per atom, against free atoms": {"r²SCAN+rVV10": 2.12, "PBEsol": 2.48, "rev-vdW-DF2": 2.36, "HSE06+D3(BJ)": 2.38}}, "agreement_on_the_sign": {"heaped less flat, for the whole cluster (positive if flat is lower)": "all 4 methods agree", "binding per atom, against lone adatoms": "all 4 methods agree"}, "structures_in_r²SCAN+rVV10": {"surface_cell_ang": [[12.49, 0.0], [0.0, 11.77]], "flat": {"shape": "a line", "raised_atoms": 0, "distances_between_neighbours_ang": [2.97], "each_atom's_nearest_in_the_slab_ang": ["P 2.77, In 2.92", "P 2.80, In 3.02"], "heights_over_the_clean_slab's_highest_atom_but_H_ang": [2.05, 1.62], "largest_move_of_a_slab_atom_but_H_ang": 0.65, "bader_charge_e": 0.23, "atoms'_Hirshfeld_moments_muB": [0.0, 0.0], "moment_of_the_cell_muB": 0.0, "highest_filled_and_lowest_empty_level_on_the_mesh_from_the_vacuum_eV": [-4.89, -3.56], "binding_within_the_cluster_lifted_off_and_frozen_eV": 1.95, "binding_of_that_frozen_cluster_to_the_slab_eV": 2.3, "distance_to_its_periodic_image_ang": 9.7, "atoms_from_its_middle_ang": ["Bi -0.92 1.15 0.21", "Bi 0.92 -1.15 -0.21"], "nearest_slab_atoms_ang": ["P -0.12 2.43 -2.10", "P -0.06 -3.10 -1.97", "In -2.36 1.18 -2.32", "In 1.96 0.93 -2.15"]}, "heaped": {"shape": "a line", "raised_atoms": 1, "distances_between_neighbours_ang": [2.93], "each_atom's_nearest_in_the_slab_ang": ["P 4.15", "P 2.72"], "heights_over_the_clean_slab's_highest_atom_but_H_ang": [3.76, 1.09], "largest_move_of_a_slab_atom_but_H_ang": 0.36, "bader_charge_e": 0.09, "atoms'_Hirshfeld_moments_muB": [1.8, 0.0], "moment_of_the_cell_muB": 2.0, "highest_filled_and_lowest_empty_level_on_the_mesh_from_the_vacuum_eV": [-4.89, -3.75], "binding_within_the_cluster_lifted_off_and_frozen_eV": 2.0, "binding_of_that_frozen_cluster_to_the_slab_eV": 1.35, "distance_to_its_periodic_image_ang": 10.9, "atoms_from_its_middle_ang": ["Bi -0.06 -0.61 1.34", "Bi 0.06 0.61 -1.34"], "nearest_slab_atoms_ang": ["P 0.06 -1.77 -2.65", "In -1.93 2.62 -2.82", "In 2.07 2.65 -2.84"]}}, "states_in_HSE06+D3(BJ)": {"flat": {"moment_of_the_cell_muB": 0.0, "highest_filled_and_lowest_empty_level_on_the_mesh_from_the_vacuum_eV": [-5.04, -3.36]}, "heaped": {"moment_of_the_cell_muB": 2.0, "highest_filled_and_lowest_empty_level_on_the_mesh_from_the_vacuum_eV": [-5.02, -3.61]}, "clean slab": {"band_edges_from_the_vacuum_on_a_2x2_mesh_through_Gamma_eV": [-5.6, -3.9]}, "D3's_part_of_heaped_less_flat_which_can_jump_with_coordination_eV": 0.15}, "lone_adatom": {"binding_against_the_free_atom_eV": {"r²SCAN+rVV10": 1.86, "PBEsol": 2.14, "rev-vdW-DF2": 2.11, "HSE06+D3(BJ)": 2.07}, "in_r²SCAN+rVV10": {"each_atom's_nearest_in_the_slab_ang": ["P 2.71"], "heights_over_the_clean_slab's_highest_atom_but_H_ang": [1.1], "largest_move_of_a_slab_atom_but_H_ang": 0.4, "bader_charge_e": 0.12, "atoms'_Hirshfeld_moments_muB": [0.6], "moment_of_the_cell_muB": 1.0, "highest_filled_and_lowest_empty_level_on_the_mesh_from_the_vacuum_eV": [-5.15, -4.25]}}, "free_atom's_unpaired_electrons": {"r²SCAN+rVV10": 3.0, "PBEsol": 3.0, "rev-vdW-DF2": 3.0, "HSE06+D3(BJ)": 3.0}, "clean_slab_in_r²SCAN+rVV10": {"band_edges_from_the_vacuum_on_a_2x2_mesh_through_Gamma_eV": [-5.41, -4.07]}, "run_times": ["relaxations with a learned potential, and not DFT, 5 runs (61 to 62 atoms): 1 to 14 s each on one shared H100.", "search for a cluster's structures on the learned potential PET-MAD-S v1.6.0, 2 runs (61 to 62 atoms): 149 to 326 s each on 8 vCPUs (AMD EPYC).", "search for a cluster's structures on the learned potential PET-OMat-S v1.0.0, 2 runs (61 to 62 atoms): 105 to 249 s each on 8 vCPUs (AMD EPYC).", "r²SCAN+rVV10 points of a first look at a cluster, in the DFT code, 8 runs (61 to 62 atoms): 11 to 15 s each on one H100.", "r²SCAN+rVV10 points of a first look at a cluster (first steps chosen on PET-MAD-S v1.6.0, corrected to them), in the DFT code, 5 runs (61 to 62 atoms): 18 to 24 s each on one H100.", "r²SCAN+rVV10 points that relax a cluster, in the DFT code (62 atoms): 8 s on one H100.", "r²SCAN+rVV10 points that relax a cluster (first steps chosen on PET-MAD-S v1.6.0, corrected to them), in the DFT code (62 atoms): 37 s on one H100.", "r²SCAN+rVV10 points that relax a cluster, with the search for lower states, in the DFT code, 4 runs (61 to 62 atoms): 15 to 22 s each on one H100.", "PBEsol points that relax a cluster, with the search for lower states, in the DFT code, 3 runs (61 to 62 atoms): 11 to 16 s each on one H100.", "rev-vdW-DF2 points that relax a cluster, with the search for lower states, in the DFT code, 3 runs (61 to 62 atoms): 15 to 23 s each on one H100.", "HSE06+D3(BJ) single point of a cluster on its slab, with the search for lower states, in the DFT code, 3 runs (61 to 62 atoms): 26 to 36 s each on one H100.", "r²SCAN+rVV10 single points of a cluster lifted off its slab, with the search for lower states, in the DFT code, 2 runs (2 atoms): 9 to 10 s each on one H100.", "r²SCAN+rVV10 relaxation of a clean slab (60 atoms): 79 s on 16 vCPUs (AMD EPYC).", "test of whether clusters break a slab's bonds, on the learned potential PET-MAD-S v1.6.0 (64 atoms): 102 s on 4 vCPUs (AMD EPYC).", "test of whether clusters break a slab's bonds, on the learned potential PET-OMat-S v1.0.0 (64 atoms): 67 s on 4 vCPUs (AMD EPYC).", "drawing of a cluster's random starts, 14 runs (61 to 66 atoms): 2 to 5 s each on 4 vCPUs (AMD EPYC, Intel Xeon).", "r²SCAN+rVV10 points of a first look at a cluster (first steps chosen on PET-OMat-S v1.0.0, corrected to them), in the DFT code, 3 runs (61 atoms): 18 to 19 s each on one H100.", "PBEsol relaxation of a clean slab, 2 runs (60 atoms): 11 to 75 s each on 16 vCPUs (AMD EPYC).", "rev-vdW-DF2 relaxation of a clean slab, 2 runs (60 atoms): 16 to 112 s each on 16 vCPUs (AMD EPYC).", "r²SCAN+rVV10 single point of a clean slab, with the search for lower states, in the DFT code (60 atoms): 84 s on 16 vCPUs (AMD EPYC).", "r²SCAN+rVV10 states of a free atom in the DFT code (1 atoms): 44 s on 8 vCPUs (AMD EPYC).", "r²SCAN+rVV10 single point of a clean slab, for its band edges, in the DFT code (60 atoms): 10 s on one H200.", "PBEsol single point of a clean slab, with the search for lower states, in the DFT code (60 atoms): 40 s on 16 vCPUs (AMD EPYC).", "PBEsol states of a free atom in the DFT code (1 atoms): 13 s on 8 vCPUs (AMD EPYC).", "rev-vdW-DF2 single point of a clean slab, with the search for lower states, in the DFT code (60 atoms): 50 s on 16 vCPUs (AMD EPYC).", "rev-vdW-DF2 states of a free atom in the DFT code (1 atoms): 22 s on 8 vCPUs (AMD EPYC).", "HSE06+D3(BJ) single point of a clean slab, with the search for lower states, in the DFT code (60 atoms): 35 s on one H200.", "HSE06+D3(BJ) states of a free atom in the DFT code (1 atoms): 27 s on 8 vCPUs (AMD EPYC).", "HSE06+D3(BJ) single point of a clean slab, for its band edges, in the DFT code (60 atoms): 12 s on one H200."]}